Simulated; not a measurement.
{"formula": "BaCaZnSb2", "space_group": "Cmc2_1", "property": "second-order optical susceptibility", "method": {"name": "r²SCAN perturbation theory to third order, for the electrons at low frequency with the ions held, on the structure from r²SCAN+rVV10", "program": "The DFT code, with our own scripts for the figures over directions", "known_error": "The error of these figures isn't known, since our tests against measurement counted no such run."}, "notes": ["The response has local fields but no excitons, and keeps r²SCAN's own gap, which is about 0.4 eV on its k-mesh, though a mesh can miss the band edges.", "If spin–orbit coupling, which this response leaves out, makes the real gap narrower than r²SCAN's is without it, the electrons' response is probably larger, and if it closes or inverts the gap these values don't hold.", "The remaining notes are on the crystal's structure and ground state.", "With spin–orbit coupling a gap in r²SCAN+rVV10 is usually too narrow, so it needn't be nearer the real one than the gap without."], "caution": "Some of these results are doubtful; see the notes after them.", "values": {"powder_d_pm_per_V": null, "largest_d_with_pump_and_harmonic_polarised_alike_pm_per_V": null}, "structure": {"cell": {"a": 4.639, "b": 18.239, "c": 7.35}, "sites": [["Ba", "4a", 0, 0.2018, 0], ["Ca", "4a", 0, 0.0165, 0.2797], ["Zn", "4a", 0, 0.4121, 0.1242], ["Sb", "4a", 0, 0.1572, 0.5261], ["Sb", "4a", 0, 0.4409, 0.5009]], "relaxed_in": "r²SCAN+rVV10", "starting_structure": "a guess, made by putting other elements into another crystal's structure, and relaxing or resizing it with learned potentials"}, "ground_state": {"method": "r²SCAN+rVV10", "program": "dft", "energy_above_hull_meV_per_atom": 0, "magnetic_order": "none"}, "notes_on_the_results": {"notes": ["This run failed a check, so its figures are only in these notes, as calculated, and aren't given as values. In r²SCAN+rVV10 the least direct gap is only 0.55 eV, under our limit of 0.7 eV, below which a response of third order depends strongly on the gap, and may not be converged.", "d = χ⁽²⁾/2 in pm/V, with x, y and z along a, b and c: d₃₃ = +153, d₃₁ = +104, d₃₂ = −19.2, and symmetry gives the rest.", "Kurtz and Perry's root mean square over orientations, as for a powder, is 101 pm/V. With the pump and its harmonic polarised alike, d reaches 168 pm/V, at θ = 36° from z and φ = 0° from x.", "The electrons' refractive index at low frequency is 3.383 for light polarised along a, 3.303 along b and 3.308 along c. Miller's ratio, the powder's d over the cube of the mean susceptibility of 10.1, is 0.098 pm/V. The run bounds its own numerical error at 0.78 pm/V in an entry of d.", "The remaining notes are on the crystal's structure and ground state.", "In r²SCAN+rVV10, a gap as narrow as this crystal's is often half the real one, or less."]}, "run_times": {"this_property": ["r²SCAN DFPT Raman tensors and χ⁽²⁾ with their ground state (10 atoms, 75 k-points, 486-point k-mesh for the density and further k-points of its own for the field's response): 20 min on 16 vCPUs (Intel Xeon)."]}}